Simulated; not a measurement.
{"material": "Pca2₁ HfO₂(110) on F-43m NbFeSb(110)", "family": "junctions of semiconductors and insulators", "design": {"substrate": "NbFeSb", "film": "HfO2 Pca2_1", "fit": 1}, "method": "One abrupt interface between two stoichiometric slabs in vacuum, at 0 K, with the film strained to the substrate. Indices are on the axes of each space group's standard setting. Each crystal was relaxed beforehand in r²SCAN+rVV10 in VASP. The learned potential PET-MAD ranked its faces and endings, and with D3 chose the arrangement, and but for magnetic metals and some other magnets set the film's thinning and inner displacements and each slab's far face, which DFT holds as they are. r²SCAN+rVV10 in our DFT code (PAW, 480 eV, dipole correction) relaxed up to 6 Å on each side of the interface, and the same atoms of each slab alone, for up to three pairs of endings. The values are those of the pair with the highest work of separation less the cost of its two cuts, which is the potential's less what the bare slabs gain in DFT. Band edges are those of the unstrained bulk crystals in HSE06, plus any spin–orbit shift from r²SCAN in VASP, lined up by the atoms' potentials in each slab's middle, and followed to the interface along any field there.", "check_against_measurements": {"summary": "The valence offsets were compared with published measurements on 103 pairs, whatever face was measured, and the conduction offsets on 40, many of them derived from measured gaps. They were 0.91 and 0.93 eV off (root mean square). Half of the valence offsets were within 0.38 eV, but 19 missed by over 1 eV, and the worst by 3.9 eV. Sorted afterwards, those with a face that is said to be made neutral by a partly filled plane, or with a warning of a field, did no better than predicting no change, and those with a gap of over 6 eV were about 1.2 eV off. The work and the dipole are unchecked. About a fifth of the library was added after this comparison: most of its magnets, ordered alloys and semimetals, every crystal of over 24 atoms, and those with Pr, Nd or a noble gas.", "properties": {"valence offset": {"bar": "missed, with a mean error in a change of 0.92 eV, against a bar of 0.35 and 1.76 for predicting no change", "least_change_taken_as_resolved": "0.95 eV"}, "conduction offset": {"bar": "missed, with a mean error in a change of 0.70 eV, against a bar of 0.35 and 1.42 for predicting no change", "least_change_taken_as_resolved": "0.95 eV"}}}, "known_limit": "Our DFT code often warns that a k-mesh, which is shifted off Γ, lacks the crystal's symmetry. For 107 bulk crystals with that warning, the HSE06 gaps were within 0.1 eV of VASP's. Its effect on the slabs is untested.", "warnings": ["Nothing tests how far the two crystals would react in time, or whether this interface could be grown. Other faces, endings or oxygen contents can give very different values."], "caution": "Some of these results are doubtful; see the notes after them.", "substrate": {"formula": "NbFeSb", "space_group": "F-43m", "lattice_lengths_A": [5.91, 5.91, 5.91], "face": "(110)", "cells_in_the_ending": 1, "outer_planes_before_relaxing": "NbFeSb, NbFeSb at 2.1 Å", "on_the_relaxed_bare_face": "each element's outermost atom lies at a depth of 0.0 Å for Sb, 0.3 Å for Nb and 0.3 Å for Fe", "hse06_gap_eV": 1.26, "r2scan_rvv10_gap_without_spin_orbit_coupling_eV": 0.75, "spin_orbit_coupling_included": true, "bare_ionisation_energy_eV": 4.7, "bare_electron_affinity_eV": 3.44}, "film": {"formula": "HfO2", "space_group": "Pca2_1", "lattice_lengths_A": [5.223, 5.015, 5.037], "face": "(110)", "cells_in_the_ending": 1, "outer_planes_before_relaxing": "HfO₃, Hf at 0.4 Å, O at 0.9 Å, O at 1.3 Å", "on_the_relaxed_bare_face": "each element's outermost atom lies at a depth of 0.0 Å for O and 0.4 Å for Hf", "note": "The lattice lengths are the unstrained crystal's, and the bare levels the strained film's.", "hse06_gap_eV": 6.04, "r2scan_rvv10_gap_without_spin_orbit_coupling_eV": 4.95, "spin_orbit_coupling_included": true, "bare_ionisation_energy_eV": 7.19, "bare_electron_affinity_eV": 1.15}, "fit": "2 cells of HfO₂(110) on 3 of NbFeSb(110), with [1-10] along [1-1-2], in 74.1 Å² and 219 atoms; the film is strained by +1.6% and +0.0% in the plane and −0.3% along its normal", "values": {"valence_offset_eV": -3.48, "conduction_offset_eV": 1.31, "work_of_separation_J_per_m2": 1.71, "shortest_distance_across_A": 1.96, "interface_dipole_eV": -0.98, "alignment": "straddling (type I), with the lower conduction edge in NbFeSb and the higher valence edge in NbFeSb"}, "standard_errors": {}, "definitions": {"valence_offset_eV": "The film's valence edge less the substrate's.", "conduction_offset_eV": "The film's conduction edge less the substrate's.", "work_of_separation_J_per_m2": "The energy to part the interface into two relaxed slabs, with the film still strained.", "shortest_distance_across_A": "The shortest distance between an atom of the substrate and one of the film.", "interface_dipole_eV": "How far joining raises the film's levels against the substrate's, from where a common vacuum level puts them."}, "search": ["the learned potential PET-MAD, with D3's dispersion, relaxed 64 placings of 2 pairs of endings, and has a work of separation of 1.76 J/m² for this one", "NbFeSb ends, before relaxing and in one cell of its face, in NbFeSb, NbFeSb at 2.1 Å", "HfO₂ ends, before relaxing and in one cell of its face, in HfO₃, Hf at 0.4 Å, O at 0.9 Å, O at 1.3 Å"], "other_endings": ["in the same DFT with HfO₂ ending in O, Hf₂O at 0.6 Å, O₂ at 0.9 Å, HfO₃ at 2.4 Å, which ranks 0.11 J/m² behind: valence offset −3.52 eV, conduction offset +1.27 eV, dipole −0.98 eV and work of separation 1.74 J/m², with a bare ionisation energy of 7.24 eV for HfO₂ and O–Fe nearest across (its joined cell's furthest atom, of O, moved 0.55 Å; less sure, for next to no gap in the joined cell and states deep in a bare slab's gap)"], "bonding": "shortest distance across 1.96 Å (O–Fe, the film's atom first); contacts within 1.17 times their covalent radii and 0.7 Å of both atoms' shortest: O–Fe 2.7 per nm² at 1.96–2.15 Å, O–Nb 6.7 per nm² at 2.10–2.51 Å, Hf–Fe 2.7 per nm² at 2.61–2.78 Å, Hf–Nb 1.3 per nm² at 2.98 Å, Hf–Sb 4.0 per nm² at 3.03–3.36 Å", "structure": {"cell_A": [[4.179, 5.91, 0.0], [-8.358, 5.91, 0.0], [0.0, 0.0, 53.76]], "symbols": "Nb Fe Sb Nb Fe Sb Nb Fe Sb Nb Fe Sb Nb Fe Sb Nb Fe Sb Nb Fe Sb Nb Fe Sb Nb Fe Sb Nb Fe Sb Nb Fe Sb Nb Fe Sb Nb Fe Sb Nb Fe Sb Nb Fe Sb Nb Fe Sb Nb Fe Sb Nb Fe Sb Nb Fe Sb Nb Fe Sb Nb Fe Sb Nb Fe Sb Nb Fe Sb Nb Fe Sb Nb Fe Sb Nb Fe Sb Nb Fe Sb Nb Fe Sb Nb Fe Sb Nb Fe Sb Nb Fe Sb Nb Fe Sb Nb Fe Sb O O O Hf Hf O O Hf Hf O O O O O O Hf Hf O O Hf Hf O O O O O O Hf Hf O O Hf Hf O O O O O O Hf Hf O O Hf Hf O O O O O O Hf Hf O O Hf Hf O O O O O O Hf Hf O O Hf Hf O O O O O O Hf Hf O O Hf Hf O O O O O O Hf Hf O O Hf Hf O O O O O O Hf Hf O O Hf Hf O O O O O O Hf Hf O O Hf Hf O O O", "substrate_atoms": 99, "positions_from_the_learned_potential_A": [[-4.18, 5.96, 7.24], [-2.09, 7.39, 7.3], [-4.18, 8.95, 6.94], [-2.09, 8.87, 9.14], [-4.18, 10.4, 9.2], [-2.09, 5.91, 9.27], [-4.18, 5.93, 11.33], [-2.09, 7.4, 11.34], [-4.18, 8.88, 11.27], [-2.09, 8.87, 13.4], [-4.18, 10.34, 13.4], [-6.27, 5.91, 13.4], [-4.18, 5.91, 15.49], [-2.09, 7.39, 15.49], [-4.18, 8.87, 15.49], [-2.09, 8.87, 17.58], [-4.18, 10.34, 17.58], [-2.09, 5.91, 17.58], [-4.18, 5.91, 19.67], [-2.09, 7.39, 19.67], [-4.18, 8.87, 19.67], [-2.09, 8.87, 21.75], [-4.18, 10.34, 21.75], [-2.09, 5.91, 21.75], [-4.19, 5.91, 23.83], [-2.09, 7.39, 23.81], [-4.18, 8.87, 23.83], [-2.09, 8.86, 25.88], [-4.18, 10.39, 25.89], [-2.14, 5.9, 25.89], [-4.34, 5.9, 28.22], [-2.09, 7.29, 27.92], [-4.12, 8.92, 27.93], [-0.0, 0.05, 7.24], [-6.27, 7.39, 7.3], [-0.0, 3.04, 6.94], [2.09, 2.96, 9.14], [0.0, 4.49, 9.2], [-6.27, 5.91, 9.27], [0.0, 0.02, 11.33], [-6.27, 7.4, 11.34], [-0.0, 2.97, 11.27], [2.09, 2.96, 13.4], [0.0, 4.43, 13.4], [2.09, 5.91, 13.4], [-8.36, 5.91, 15.49], [-6.27, 7.39, 15.49], [0.0, 2.96, 15.49], [2.09, 2.96, 17.58], [0.0, 4.43, 17.58], [-6.27, 5.91, 17.58], [0.0, 0.0, 19.67], [-6.27, 7.39, 19.67], [0.0, 2.96, 19.67], [-6.27, 8.87, 21.75], [0.0, 4.43, 21.75], [-6.27, 5.91, 21.75], [-0.02, 0.02, 23.86], [-6.27, 7.4, 23.8], [-0.01, 2.97, 23.86], [2.11, 3.0, 25.88], [-0.01, 4.49, 25.93], [-6.25, 5.88, 25.88], [-8.22, 6.08, 28.16], [-6.24, 7.37, 27.83], [0.11, 3.03, 28.01], [-0.0, 5.96, 7.24], [-2.09, 1.48, 7.3], [-4.18, 3.04, 6.94], [-2.09, 2.96, 9.14], [-4.18, 4.49, 9.2], [2.09, 5.91, 9.27], [0.0, 5.93, 11.33], [-2.09, 1.49, 11.34], [-4.18, 2.97, 11.27], [-2.09, 2.96, 13.4], [-4.18, 4.43, 13.4], [-2.09, 5.91, 13.4], [0.0, 5.91, 15.49], [-2.09, 1.48, 15.49], [-4.18, 2.96, 15.49], [-2.09, 2.96, 17.58], [-4.18, 4.43, 17.58], [2.09, 5.91, 17.58], [0.0, 5.91, 19.67], [-2.09, 1.48, 19.67], [-4.18, 2.96, 19.67], [-2.09, 2.96, 21.75], [-4.18, 4.43, 21.75], [2.09, 5.91, 21.75], [0.02, 5.92, 23.87], [2.09, 7.39, 23.88], [-4.16, 2.95, 23.84], [-2.09, 2.96, 26.0], [-4.18, 4.41, 25.91], [2.1, 5.95, 26.09], [-0.14, 5.86, 28.13], [-2.04, 1.54, 28.22], [-0.11, 8.87, 28.0], [-1.07, 3.22, 46.82], [-1.26, 6.88, 46.78], [-3.2, 4.83, 46.63], [-1.01, 1.24, 46.36], [0.99, 3.91, 46.33], [1.37, 6.09, 46.31], [-3.95, 2.81, 45.47], [-2.19, 3.97, 45.08], [-0.21, 6.79, 45.06], [-0.18, 4.61, 44.73], [-1.41, 1.99, 44.62], [-2.26, 6.14, 44.61], [1.06, 6.33, 43.25], [-3.11, 3.93, 43.21], [-0.98, 7.9, 43.1], [1.11, 4.23, 42.94], [-1.04, 1.11, 42.79], [-0.53, 3.15, 42.36], [-1.75, 5.85, 41.89], [-0.03, 7.01, 41.4], [-2.19, 3.96, 41.28], [-2.21, 1.73, 41.14], [0.84, 5.08, 41.05], [-4.22, 3.31, 41.02], [-0.96, 3.49, 39.62], [-0.95, 7.0, 39.59], [-2.97, 5.07, 39.5], [-0.89, 1.36, 39.36], [1.13, 4.22, 39.24], [1.65, 6.23, 38.75], [-3.76, 3.01, 38.28], [-2.04, 4.17, 37.79], [-0.02, 7.03, 37.67], [-0.03, 4.81, 37.54], [-1.16, 2.25, 37.45], [-2.05, 6.39, 37.41], [1.22, 6.56, 36.01], [-2.95, 4.17, 35.98], [-0.8, 8.14, 35.89], [1.28, 4.44, 35.75], [-0.88, 1.38, 35.63], [-0.38, 3.39, 35.12], [-1.66, 6.14, 34.54], [0.14, 7.24, 34.18], [-2.0, 4.2, 34.06], [-2.03, 1.95, 33.87], [0.85, 5.29, 33.82], [-4.0, 3.59, 33.76], [-0.82, 3.61, 32.23], [-0.72, 7.32, 32.25], [-2.69, 5.36, 32.15], [-0.67, 1.53, 32.14], [1.23, 4.38, 31.97], [1.92, 6.29, 31.68], [-3.71, 3.41, 30.97], [-1.91, 4.3, 30.47], [0.62, 7.34, 30.59], [-0.03, 5.32, 30.37], [-1.64, 2.22, 30.15], [-2.3, 5.78, 29.14], [-5.25, 6.18, 46.82], [-5.44, 9.84, 46.78], [0.98, 1.88, 46.63], [-5.19, 4.19, 46.36], [-3.19, 6.86, 46.33], [-2.81, 9.04, 46.31], [-8.13, 5.77, 45.47], [-6.37, 6.92, 45.08], [-4.39, 9.75, 45.06], [-4.36, 7.57, 44.73], [-5.59, 4.94, 44.62], [1.92, 3.19, 44.61], [-3.12, 9.29, 43.25], [-7.29, 6.88, 43.21], [3.2, 4.94, 43.1], [-3.07, 7.19, 42.94], [-5.22, 4.06, 42.79], [-4.7, 6.11, 42.36], [-5.93, 8.8, 41.89], [-4.21, 9.96, 41.4], [-6.37, 6.91, 41.28], [-6.38, 4.69, 41.14], [-3.34, 8.04, 41.05], [-0.04, 0.36, 41.02], [-5.14, 6.44, 39.62], [-5.12, 9.96, 39.59], [1.2, 2.11, 39.5], [-5.07, 4.32, 39.36], [-3.05, 7.17, 39.24], [-2.53, 9.19, 38.75], [-7.94, 5.97, 38.28], [-6.21, 7.13, 37.79], [-4.2, 9.99, 37.67], [-4.21, 7.76, 37.54], [-5.34, 5.2, 37.45], [2.13, 3.43, 37.41], [-2.96, 9.52, 36.01], [-7.13, 7.12, 35.98], [3.38, 5.19, 35.89], [-2.9, 7.39, 35.75], [-5.06, 4.34, 35.63], [-4.53, 6.36, 35.15], [-5.8, 9.06, 34.65], [-4.03, 10.23, 34.26], [-6.18, 7.15, 34.09], [-6.21, 4.92, 33.96], [-3.22, 8.31, 33.85], [0.14, 0.58, 33.78], [-4.99, 6.64, 32.44], [-4.99, 10.27, 32.49], [1.32, 2.23, 32.26], [-4.87, 4.63, 32.13], [-2.8, 7.43, 32.15], [-2.33, 9.53, 31.57], [-7.89, 6.22, 30.53], [-5.97, 7.39, 30.49], [-4.1, 10.07, 30.7], [-3.98, 8.0, 30.63], [-4.97, 5.57, 30.12], [2.29, 3.62, 30.36]], "relaxed_positions_A": [[-4.18, 5.96, 7.24], [-2.09, 7.39, 7.3], [-4.18, 8.95, 6.94], [-2.09, 8.87, 9.14], [-4.18, 10.4, 9.2], [-2.09, 5.91, 9.27], [-4.18, 5.93, 11.33], [-2.09, 7.4, 11.34], [-4.18, 8.88, 11.27], [-2.09, 8.87, 13.4], [-4.18, 10.34, 13.4], [-6.27, 5.91, 13.4], [-4.18, 5.91, 15.49], [-2.09, 7.39, 15.49], [-4.18, 8.87, 15.49], [-2.09, 8.87, 17.58], [-4.18, 10.34, 17.58], [-2.09, 5.91, 17.58], [-4.18, 5.91, 19.67], [-2.09, 7.39, 19.67], [-4.18, 8.87, 19.67], [-2.09, 8.87, 21.75], [-4.18, 10.34, 21.75], [-2.09, 5.91, 21.75], [-4.19, 5.9, 23.83], [-2.09, 7.38, 23.85], [-4.17, 8.87, 23.82], [-2.08, 8.85, 25.9], [-4.17, 10.38, 25.9], [-2.14, 5.89, 25.9], [-4.32, 5.84, 28.17], [-2.11, 7.25, 28.0], [-4.16, 8.85, 27.88], [-0.0, 0.05, 7.24], [-6.27, 7.39, 7.3], [-0.0, 3.04, 6.94], [2.09, 2.96, 9.14], [0.0, 4.49, 9.2], [-6.27, 5.91, 9.27], [0.0, 0.02, 11.33], [-6.27, 7.4, 11.34], [-0.0, 2.97, 11.27], [2.09, 2.96, 13.4], [0.0, 4.43, 13.4], [2.09, 5.91, 13.4], [-8.36, 5.91, 15.49], [-6.27, 7.39, 15.49], [0.0, 2.96, 15.49], [2.09, 2.96, 17.58], [0.0, 4.43, 17.58], [-6.27, 5.91, 17.58], [0.0, 0.0, 19.67], [-6.27, 7.39, 19.67], [0.0, 2.96, 19.67], [-6.27, 8.87, 21.75], [0.0, 4.43, 21.75], [-6.27, 5.91, 21.75], [-0.02, 0.01, 23.85], [-6.27, 7.4, 23.82], [-0.02, 2.96, 23.85], [2.11, 2.98, 25.87], [-0.02, 4.46, 25.95], [-6.26, 5.88, 25.88], [-8.22, 5.96, 28.11], [-6.21, 7.32, 27.86], [0.1, 2.92, 27.97], [-0.0, 5.96, 7.24], [-2.09, 1.48, 7.3], [-4.18, 3.04, 6.94], [-2.09, 2.96, 9.14], [-4.18, 4.49, 9.2], [2.09, 5.91, 9.27], [0.0, 5.93, 11.33], [-2.09, 1.49, 11.34], [-4.18, 2.97, 11.27], [-2.09, 2.96, 13.4], [-4.18, 4.43, 13.4], [-2.09, 5.91, 13.4], [0.0, 5.91, 15.49], [-2.09, 1.48, 15.49], [-4.18, 2.96, 15.49], [-2.09, 2.96, 17.58], [-4.18, 4.43, 17.58], [2.09, 5.91, 17.58], [0.0, 5.91, 19.67], [-2.09, 1.48, 19.67], [-4.18, 2.96, 19.67], [-2.09, 2.96, 21.75], [-4.18, 4.43, 21.75], [2.09, 5.91, 21.75], [0.02, 5.91, 23.87], [2.08, 7.38, 23.89], [-4.17, 2.95, 23.84], [-2.09, 2.94, 25.99], [-4.19, 4.39, 25.95], [2.09, 5.92, 26.06], [-0.13, 5.7, 28.13], [-2.02, 1.44, 28.19], [-0.07, 8.73, 27.97], [-1.04, 3.11, 46.81], [-1.23, 6.77, 46.77], [-3.17, 4.72, 46.62], [-0.98, 1.13, 46.35], [1.02, 3.8, 46.32], [1.4, 5.98, 46.3], [-3.92, 2.71, 45.46], [-2.16, 3.86, 45.06], [-0.18, 6.69, 45.04], [-0.15, 4.51, 44.72], [-1.38, 1.88, 44.61], [-2.23, 6.04, 44.6], [1.09, 6.23, 43.24], [-3.08, 3.82, 43.2], [-0.95, 7.79, 43.09], [1.14, 4.12, 42.93], [-1.01, 1.0, 42.78], [-0.49, 3.04, 42.35], [-1.72, 5.74, 41.88], [0.0, 6.9, 41.39], [-2.16, 3.85, 41.27], [-2.17, 1.63, 41.13], [0.87, 4.98, 41.04], [-4.19, 3.21, 41.01], [-0.93, 3.38, 39.61], [-0.91, 6.89, 39.58], [-2.94, 4.96, 39.49], [-0.86, 1.25, 39.35], [1.16, 4.11, 39.22], [1.68, 6.13, 38.74], [-3.73, 2.91, 38.27], [-2.0, 4.07, 37.78], [0.01, 6.92, 37.66], [0.0, 4.7, 37.52], [-1.13, 2.14, 37.43], [-2.01, 6.28, 37.4], [1.25, 6.46, 36.0], [-2.92, 4.06, 35.97], [-0.77, 8.04, 35.88], [1.31, 4.33, 35.74], [-0.85, 1.27, 35.62], [-0.34, 3.28, 35.13], [-1.62, 6.02, 34.56], [0.18, 7.13, 34.14], [-1.96, 4.08, 34.01], [-2.0, 1.85, 33.89], [0.9, 5.17, 33.83], [-3.97, 3.51, 33.75], [-0.76, 3.49, 32.24], [-0.67, 7.22, 32.26], [-2.62, 5.24, 32.12], [-0.6, 1.41, 32.09], [1.27, 4.26, 31.95], [1.97, 6.18, 31.71], [-3.61, 3.27, 30.99], [-1.82, 4.16, 30.43], [0.7, 7.22, 30.55], [0.02, 5.21, 30.44], [-1.54, 2.09, 30.19], [-2.22, 5.62, 29.08], [-5.22, 6.07, 46.81], [-5.41, 9.73, 46.77], [1.01, 1.77, 46.62], [-5.16, 4.09, 46.35], [-3.16, 6.76, 46.32], [-2.78, 8.94, 46.3], [-8.1, 5.66, 45.46], [-6.34, 6.82, 45.06], [-4.36, 9.64, 45.04], [-4.33, 7.46, 44.72], [-5.55, 4.84, 44.61], [1.95, 3.08, 44.6], [-3.09, 9.18, 43.24], [-7.26, 6.77, 43.2], [3.23, 4.83, 43.09], [-3.04, 7.08, 42.93], [-5.19, 3.96, 42.78], [-4.67, 6.0, 42.35], [-5.9, 8.7, 41.88], [-4.18, 9.86, 41.39], [-6.34, 6.8, 41.27], [-6.35, 4.58, 41.13], [-3.31, 7.93, 41.04], [-0.01, 0.25, 41.01], [-5.11, 6.34, 39.61], [-5.09, 9.85, 39.58], [1.24, 2.01, 39.49], [-5.04, 4.21, 39.35], [-3.02, 7.06, 39.22], [-2.5, 9.08, 38.74], [-7.9, 5.86, 38.27], [-6.18, 7.02, 37.78], [-4.16, 9.88, 37.66], [-4.18, 7.66, 37.52], [-5.31, 5.1, 37.43], [2.16, 3.33, 37.4], [-2.93, 9.41, 36.0], [-7.1, 7.01, 35.97], [3.41, 5.08, 35.88], [-2.87, 7.28, 35.74], [-5.02, 4.23, 35.62], [-4.5, 6.26, 35.17], [-5.74, 8.93, 34.68], [-3.99, 10.13, 34.25], [-6.15, 7.03, 34.06], [-6.18, 4.82, 33.97], [-3.15, 8.2, 33.86], [0.17, 0.47, 33.78], [-4.89, 6.53, 32.48], [-4.95, 10.14, 32.49], [1.39, 2.11, 32.26], [-4.81, 4.52, 32.06], [-2.76, 7.31, 32.15], [-2.3, 9.41, 31.61], [-7.84, 6.09, 30.59], [-5.93, 7.24, 30.45], [-4.05, 9.94, 30.71], [-3.92, 7.88, 30.62], [-4.94, 5.45, 30.14], [2.34, 3.51, 30.36]], "largest_force_eV_per_A": 0.07}, "notes_on_the_results": {"warnings": ["The slab of NbFeSb carries a field, by which its levels are put 0.15 eV lower at the interface than in its middle. The values are less sure for that.", "Alone, the slab of NbFeSb has states deep in its gap, as a face that isn't fully reconstructed does. Its bare levels, the dipole and the work may therefore be far from a real surface's, and so may the line-up where the crystals hardly bond.", "The joined cell has next to no gap in r²SCAN, so the offsets depend on how the states there are filled.", "The joined cell has rearranged, moving an atom of O in HfO₂ by 1.5 Å, and another search could end elsewhere.", "The crystals have begun to react or mix, and the values include that. These atoms have lost at least half of their shortest bonds to their own crystal, and are bonded to the other: 1 O of HfO₂ (from Hf to Fe)."]}, "run_times": ["structure search with the learned potential PET-MAD and D3 (219 atoms): 480 s on 16 vCPUs (Intel Xeon).", "r²SCAN+rVV10 potentials and edges of a bulk crystal in our DFT code, 2 runs (3 to 12 atoms): 3 to 10 s each on 16 vCPUs (AMD EPYC, Intel Xeon).", "HSE06 band edges of a bulk crystal in our DFT code, 2 runs (3 to 12 atoms): 11 s each on 16 vCPUs (AMD EPYC).", "r²SCAN+rVV10 relaxation of a slab in our DFT code, 5 runs (99 to 219 atoms): 129 to 2,016 s each on 16 vCPUs (AMD EPYC).", "r²SCAN+rVV10 single point of a slab in our DFT code, 5 runs (99 to 219 atoms): 82 to 886 s each on 16 vCPUs (AMD EPYC)."]}